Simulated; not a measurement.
{"formula": "Na2UB2O7", "space_group": "C2/c", "property": "Bader charges", "method": {"name": "r²SCAN, with Bader's analysis of the density", "program": "our DFT code", "known_error": "In our tests on over 100 crystals, our DFT code's and VASP's mean charges of an element differed by 0.01 e in the median, and by about 0.3 e at most, in perchlorates, where our DFT code's match a calculation with all the electrons."}, "notes": ["Sites are numbered by element in the order of the structure's list, and are given only where an element's atoms differ by 0.05 e or more.", "A Bader charge is not an oxidation state: in a salt it's usually smaller, and in an alloy it also counts how the atoms share the space.", "Our own script averages the atoms' charges, and gives any maximum of the density on a bond between two like atoms of a non-metal or metalloid to those atoms.", "The values leave out spin–orbit coupling.", "The remaining notes are on the crystal's structure and ground state.", "Where empty 5f levels set the gap, that in r²SCAN can be far narrower than a hybrid functional's, and we haven't tested it against measurement.", "With spin–orbit coupling a gap in r²SCAN is usually too narrow, so it needn't be nearer the real one than the gap without."], "values": {"mean_charges_e": {"Na": 0.9, "U": 3.06, "B": 2.42, "O": -1.39}, "charges_of_unlike_sites_e": {"O1": -1.65, "O2": -1.5, "O3": -1.49, "O4": -1.03}, "mean_basin_volumes_Å3": {"Na": 8.6, "U": 14.6, "B": 1.6, "O": 16.3}}, "structure": {"cell": {"a": 11.518, "b": 5.017, "c": 10.866, "beta": 108.45}, "sites": [["Na", "8f", 0.0987, 0.253, 0.6682], ["U", "4c", 0.25, 0.25, 0], ["B", "8f", 0.0713, 0.2476, 0.3653], ["O", "4e", 0, 0.122, 0.25], ["O", "8f", 0.0912, 0.486, 0.87], ["O", "8f", 0.118, 0.0866, 0.4707], ["O", "8f", 0.2159, 0.3555, 0.1472]], "relaxed_in": "r²SCAN", "starting_structure": "a guess, made by putting other elements into another crystal's structure, and relaxing or resizing it with learned potentials"}, "ground_state": {"method": "r²SCAN", "program": "our DFT code", "energy_above_hull_meV_per_atom": 0, "magnetic_order": "none"}, "run_times": {"this_property": ["Our DFT code, r²SCAN single point with Bader charges (24 atoms, 128 k-points): 13 s on 16 vCPUs (Intel Xeon)."]}}